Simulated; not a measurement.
{"formula": "Ba2RhNbO6", "space_group": "P6_3/mmc", "property": "effective masses", "method": {"name": "r²SCAN without spin–orbit coupling or phonons, as the bare bands' conductivity masses, averaged over each edge's carriers at 300 K", "program": "The DFT code and BoltzTraP2 26.3.1"}, "notes": ["A carrier's mass is the harmonic mean over directions.", "The distance to the next band is the least at one k-point, among the states within 0.1 eV of the edge.", "Coordinates of k are in the reciprocal axes of the conventional cell.", "The remaining notes are on the crystal's structure and ground state.", "In our tests on compounds of Rh, Ir, Pd, Pt or Au with oxygen or a halogen, the gap in r²SCAN was typically 30 to 50% narrower than HSE06's, which may itself be too wide."], "caution": "Some of these results are doubtful; see the notes after them.", "values": {"electron_mass_mₑ": 3.1, "electron_masses_by_direction_mₑ": {"in the ab plane": 2.2, "along c": 12}, "electron_density_of_states_mass_mₑ": 3.2, "effective_density_of_conduction_states_at_300_K_per_cm3": 1.4e+20, "conduction_bottom_at": "Γ", "distance_to_the_next_conduction_band_eV": 0.0, "hole_mass_mₑ": 4.2, "hole_masses_by_direction_mₑ": {"in the ab plane": 3.0, "along c": 18}, "hole_density_of_states_mass_mₑ": 10, "effective_density_of_valence_states_at_300_K_per_cm3": 8.1e+20, "valence_top_at": "near k = (0.48, 0, 0)", "distance_to_the_next_valence_band_eV": 0.0}, "structure": {"cell": {"a": 5.76, "c": 19.134}, "sites": [["Ba", "2a", 0, 0, 0], ["Ba", "2c", "1/3", "2/3", 0.25], ["Ba", "4f", "1/3", "2/3", 0.639], ["Rh", "4e", 0, 0, 0.1795], ["Nb", "4f", "1/3", "2/3", 0.0631], ["O", "6g", 0.5, 0, 0], ["O", "6h", 0.8485, 0.697, 0.25], ["O", "12k", 0.1713, 0.3426, 0.1191]], "relaxed_in": "r²SCAN", "starting_structure": "a guess, made by putting other elements into another crystal's structure, and relaxing or resizing it with learned potentials"}, "ground_state": {"method": "r²SCAN", "program": "dft", "energy_above_hull_meV_per_atom": 0, "magnetic_order": "none"}, "notes_on_the_results": {"notes": ["A check of the slopes at some points suggests that the interpolation makes the electrons about 8% too heavy."], "on_the_method": {"known_error": "We have no test on bands as narrow as its electrons' and holes', whose masses depend strongly on the functional, and whose real carriers often hop as small polarons."}}, "run_times": {"this_property": ["r²SCAN single point with band energies, 5 runs (40 atoms, 32 k-points): from 10 s (bands at 12 k-points) to 2.0 min (bands at 320 k-points) on 16 vCPUs (AMD EPYC), summing to 4.8 min.", "r²SCAN single point with band energies (40 atoms, 32 k-points, bands at 1 k-point): 25 s on 4 vCPUs (AMD EPYC).", "BoltzTraP2, band interpolation and Boltzmann transport (40 atoms, 16 bands, 76 irreducible k-points): 8 s on 4 vCPUs (AMD EPYC).", "Together these used 80 vCPU-minutes."]}}